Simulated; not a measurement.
{"series": "Ir clusters on bare TiN(111), ending in Ti", "what_changes": "the number of atoms", "about": "These values are gathered from the members' own records, and the series may have further members that aren't given here. A pair of members is compared in the methods that have both. The methods disagree on it if two put it in opposite orders, each by more than any stated margin, and it's otherwise too close to tell if one is within that margin. Signs are counted likewise. A percentage is null where the mean size is within the margin. Agreement between methods doesn't show that they're right.", "quantities": [{"quantity": "binding of the last atom, against a lone adatom, in eV", "methods_and_checks": ["Slab DFT in our DFT code, on the lowest flat and heaped clusters that a search with learned potentials and DFT found. Each semilocal method relaxed those, and any hybrid's or VASP's values are single points. A positive binding is a gain. One that breaks or much stretches a bond of the slab counts as reacted, and is used only where no other was found, or where most clusters react. A cluster is heaped if an atom sits on top of others, or stands over 1.2 Å above one and clearly further from the slab, so an upright one counts. Any other is called flat, and can be tilted, puckered or even three-dimensional. Either may be a saddle. This method missed our own marks against measurements. In r²SCAN+rVV10, dimers' binding on metals had a median error of 47% (0.09 eV; always guessing the measured median gives 34%), too strong in 6 of 14, with the right sign in 10 of 11 changes over 0.1 eV. Lone atoms' binding, nearly all on metals, had a median error of 26% (0.53 eV; always guessing the measured median gives 15%), too strong in 21 of 26, with the right sign in 48 of 62 changes over 0.1 eV. Whether the flat cluster of six is the lower gave the observed wetting in 50 of 59 pairs, and wrongly said 'wets' in 9 and 'does not wet' in 0, while guessing that metals alone are wetted gets 50. No nitride, silica or passivated face was among these. The search can miss a form's lowest cluster, and the slab, its mesh or a sheet's cell can be too small. A search of twice the effort from another seed, on 25 random pairs whose surface mostly stays intact, ended over 0.1 eV lower for 8 of 129 structures and as much higher for 1 (by at most 1.2 eV, or 11% of that one's binding against free atoms). It found 6 forms that the first hadn't, and missed 3. With a denser mesh (and a metal one layer thicker) or a wider sheet, the binding per atom of 12 clusters of four against free atoms moved by at most 0.09 eV (2%). Heaped less flat moved by at most 0.11 eV (10% of its mean size), but for one case whose new search missed the lowest heap, by 2.0 eV."], "members": [{"member": "2 atoms", "note": "Its own record lists doubts.", "PBEsol": -0.05, "r²SCAN+rVV10": 0.06, "RPBE": -0.12}, {"member": "3 atoms", "note": "Its own record lists doubts.", "PBEsol": 0.18, "r²SCAN+rVV10": 0.24, "RPBE": 0.09}, {"member": "4 atoms", "note": "Its own record lists doubts.", "PBEsol": 0.08, "r²SCAN+rVV10": 0.29, "RPBE": 0.06}, {"member": "5 atoms", "note": "Its own record lists doubts.", "PBEsol": 0.06, "r²SCAN+rVV10": 0.29, "RPBE": 0.03}, {"member": "6 atoms", "note": "Its own record lists doubts.", "PBEsol": 0.01, "r²SCAN+rVV10": -0.07, "RPBE": -0.62}], "agreement": {"margin": 0.05, "all methods": {"on_each_member's_sign": {"agree": 2, "disagree": 1, "too_close_to_tell": 2}, "on_each_pair's_order": {"agree": 5, "disagree": 1, "too_close_to_tell": 4}}, "r²SCAN+rVV10 against PBEsol": {"on_each_member's_sign": {"agree": 3, "disagree": 0, "too_close_to_tell": 2}, "on_each_pair's_order": {"agree": 5, "disagree": 1, "too_close_to_tell": 4}, "mean_difference": 0.106, "mean_absolute_difference_as_percent_of_the_mean_size": 181.6, "mean_absolute_difference_in_changes_between_members_as_percent_of_their_mean_size": 145.3}, "RPBE against PBEsol": {"on_each_member's_sign": {"agree": 2, "disagree": 0, "too_close_to_tell": 3}, "on_each_pair's_order": {"agree": 6, "disagree": 1, "too_close_to_tell": 3}, "mean_difference": -0.168, "mean_absolute_difference_as_percent_of_the_mean_size": 221.1, "mean_absolute_difference_in_changes_between_members_as_percent_of_their_mean_size": 241.5}}}, {"quantity": "energy per atom over the bulk metal, in eV", "methods_and_checks": ["Slab DFT in our DFT code, on the lowest flat and heaped clusters that a search with learned potentials and DFT found. Each semilocal method relaxed those, and any hybrid's or VASP's values are single points. A positive binding is a gain. One that breaks or much stretches a bond of the slab counts as reacted, and is used only where no other was found, or where most clusters react. A cluster is heaped if an atom sits on top of others, or stands over 1.2 Å above one and clearly further from the slab, so an upright one counts. Any other is called flat, and can be tilted, puckered or even three-dimensional. Either may be a saddle. This method missed our own marks against measurements. In r²SCAN+rVV10, dimers' binding on metals had a median error of 47% (0.09 eV; always guessing the measured median gives 34%), too strong in 6 of 14, with the right sign in 10 of 11 changes over 0.1 eV. Lone atoms' binding, nearly all on metals, had a median error of 26% (0.53 eV; always guessing the measured median gives 15%), too strong in 21 of 26, with the right sign in 48 of 62 changes over 0.1 eV. Whether the flat cluster of six is the lower gave the observed wetting in 50 of 59 pairs, and wrongly said 'wets' in 9 and 'does not wet' in 0, while guessing that metals alone are wetted gets 50. No nitride, silica or passivated face was among these. The search can miss a form's lowest cluster, and the slab, its mesh or a sheet's cell can be too small. A search of twice the effort from another seed, on 25 random pairs whose surface mostly stays intact, ended over 0.1 eV lower for 8 of 129 structures and as much higher for 1 (by at most 1.2 eV, or 11% of that one's binding against free atoms). It found 6 forms that the first hadn't, and missed 3. With a denser mesh (and a metal one layer thicker) or a wider sheet, the binding per atom of 12 clusters of four against free atoms moved by at most 0.09 eV (2%). Heaped less flat moved by at most 0.11 eV (10% of its mean size), but for one case whose new search missed the lowest heap, by 2.0 eV."], "members": [{"member": "2 atoms", "note": "Its own record lists doubts.", "PBEsol": -0.26, "r²SCAN+rVV10": -0.32, "RPBE": -0.64}, {"member": "3 atoms", "note": "Its own record lists doubts.", "PBEsol": -0.33, "r²SCAN+rVV10": -0.39, "RPBE": -0.69}, {"member": "4 atoms", "note": "Its own record lists doubts.", "PBEsol": -0.34, "r²SCAN+rVV10": -0.43, "RPBE": -0.71}, {"member": "5 atoms", "note": "Its own record lists doubts.", "PBEsol": -0.34, "r²SCAN+rVV10": -0.46, "RPBE": -0.71}, {"member": "6 atoms", "note": "Its own record lists doubts.", "PBEsol": -0.33, "r²SCAN+rVV10": -0.42, "RPBE": -0.61}], "agreement": {"margin": 0.04, "all methods": {"on_each_member's_sign": {"agree": 5, "disagree": 0}, "on_each_pair's_order": {"agree": 3, "disagree": 0, "too_close_to_tell": 7}}, "r²SCAN+rVV10 against PBEsol": {"on_each_member's_sign": {"agree": 5, "disagree": 0}, "on_each_pair's_order": {"agree": 4, "disagree": 0, "too_close_to_tell": 6}, "mean_difference": -0.084, "mean_absolute_difference_as_percent_of_the_mean_size": 26.2, "mean_absolute_difference_in_changes_between_members_as_percent_of_their_mean_size": null}, "RPBE against PBEsol": {"on_each_member's_sign": {"agree": 5, "disagree": 0}, "on_each_pair's_order": {"agree": 3, "disagree": 0, "too_close_to_tell": 7}, "mean_difference": -0.352, "mean_absolute_difference_as_percent_of_the_mean_size": 110.0, "mean_absolute_difference_in_changes_between_members_as_percent_of_their_mean_size": null}}}, {"quantity": "heaped less flat, for the whole cluster (positive if flat is lower), in eV", "methods_and_checks": ["Slab DFT in our DFT code, on the lowest flat and heaped clusters that a search with learned potentials and DFT found. Each semilocal method relaxed those, and any hybrid's or VASP's values are single points. A positive binding is a gain. One that breaks or much stretches a bond of the slab counts as reacted, and is used only where no other was found, or where most clusters react. A cluster is heaped if an atom sits on top of others, or stands over 1.2 Å above one and clearly further from the slab, so an upright one counts. Any other is called flat, and can be tilted, puckered or even three-dimensional. Either may be a saddle. This method missed our own marks against measurements. In r²SCAN+rVV10, dimers' binding on metals had a median error of 47% (0.09 eV; always guessing the measured median gives 34%), too strong in 6 of 14, with the right sign in 10 of 11 changes over 0.1 eV. Lone atoms' binding, nearly all on metals, had a median error of 26% (0.53 eV; always guessing the measured median gives 15%), too strong in 21 of 26, with the right sign in 48 of 62 changes over 0.1 eV. Whether the flat cluster of six is the lower gave the observed wetting in 50 of 59 pairs, and wrongly said 'wets' in 9 and 'does not wet' in 0, while guessing that metals alone are wetted gets 50. No nitride, silica or passivated face was among these. The search can miss a form's lowest cluster, and the slab, its mesh or a sheet's cell can be too small. A search of twice the effort from another seed, on 25 random pairs whose surface mostly stays intact, ended over 0.1 eV lower for 8 of 129 structures and as much higher for 1 (by at most 1.2 eV, or 11% of that one's binding against free atoms). It found 6 forms that the first hadn't, and missed 3. With a denser mesh (and a metal one layer thicker) or a wider sheet, the binding per atom of 12 clusters of four against free atoms moved by at most 0.09 eV (2%). Heaped less flat moved by at most 0.11 eV (10% of its mean size), but for one case whose new search missed the lowest heap, by 2.0 eV."], "members": [{"member": "4 atoms", "note": "Its own record lists doubts.", "PBEsol": 3.4, "r²SCAN+rVV10": 3.55, "RPBE": 3.39}, {"member": "6 atoms", "note": "Its own record lists doubts.", "PBEsol": 3.83, "r²SCAN+rVV10": 4.03, "RPBE": 3.51}], "agreement": {"margin": 0.05, "all methods": {"on_each_member's_sign": {"agree": 2, "disagree": 0}, "on_each_pair's_order": {"agree": 1, "disagree": 0}}, "r²SCAN+rVV10 against PBEsol": {"on_each_member's_sign": {"agree": 2, "disagree": 0}, "on_each_pair's_order": {"agree": 1, "disagree": 0}, "mean_difference": 0.175, "mean_absolute_difference_as_percent_of_the_mean_size": 4.8, "mean_absolute_difference_in_changes_between_members_as_percent_of_their_mean_size": 11.6}, "RPBE against PBEsol": {"on_each_member's_sign": {"agree": 2, "disagree": 0}, "on_each_pair's_order": {"agree": 1, "disagree": 0}, "mean_difference": -0.165, "mean_absolute_difference_as_percent_of_the_mean_size": 4.6, "mean_absolute_difference_in_changes_between_members_as_percent_of_their_mean_size": 72.1}}}]}